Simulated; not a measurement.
{"formula": "Ca3AlP3", "space_group": "Cmce", "property": "Bader charges", "method": {"name": "r²SCAN, with Bader's analysis of the density", "program": "our DFT code", "known_error": "In our tests on over 100 crystals, our DFT code's and VASP's mean charges of an element differed by 0.01 e in the median, and by about 0.3 e at most, in perchlorates, where our DFT code's match a calculation with all the electrons."}, "notes": ["Sites are numbered by element in the order of the structure's list, and are given only where an element's atoms differ by 0.05 e or more.", "A Bader charge is not an oxidation state: in a salt it's usually smaller, and in an alloy it also counts how the atoms share the space.", "Our own script averages the atoms' charges, and gives any maximum of the density on a bond between two like atoms of a non-metal or metalloid to those atoms.", "The remaining notes are on the crystal's structure and ground state.", "The gap in r²SCAN is typically 20 to 30% too narrow, by our tests."], "caution": "The crystal's structure or ground state is in some doubt; see the notes after the results.", "structure": {"cell": {"a": 17.89, "b": 6.213, "c": 11.785}, "sites": [["Ca", "8f", 0, 0.1696, 0.1515], ["Ca", "16g", 0.1785, 0.1831, 0.8678], ["Al", "8d", 0.4142, 0, 0], ["P", "8f", 0, 0.2159, 0.3953], ["P", "16g", 0.1596, 0.2135, 0.6213]], "relaxed_in": "r²SCAN", "starting_structure": "a guess, made by putting other elements into another crystal's structure, and relaxing or resizing it with learned potentials"}, "values": {"mean_charges_e": {"Ca": 1.45, "Al": 2.1, "P": -2.15}, "charges_of_unlike_sites_e": {"P1": -2.2, "P2": -2.13}, "mean_basin_volumes_Å3": {"Ca": 14.5, "Al": 5.9, "P": 38.1}}, "ground_state": {"method": "r²SCAN", "program": "our DFT code", "energy_above_hull_meV_per_atom": 23, "magnetic_order": "none"}, "notes_on_the_results": {"notes": ["The remaining notes are on the crystal's structure and ground state.", "The crystal lies 23 meV per atom above another structure of this formula, one built by analogy with a form of Ca₃InP₃, in space group Pnma."]}, "run_times": {"this_property": ["Our DFT code, r²SCAN single point with Bader charges (28 atoms, 72 k-points): 15 s on 16 vCPUs (AMD EPYC)."]}}